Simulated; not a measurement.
{"series": "Pairs of Na on a site of Zn with a defect on a site of O in wurtzite ZnO, at the charge +1", "what_changes": "the partner", "about": "These values are gathered from the members' own records, and the series may have further members that aren't given here. A pair of members is compared in the methods that have both. The methods disagree on it if two put it in opposite orders, each by more than any stated margin, and it's otherwise too close to tell if one is within that margin. Signs are counted likewise. A percentage is null where the mean size is within the margin. Agreement between methods doesn't show that they're right.", "quantities": [{"quantity": "the relaxation volume with the Fermi level tied to the conduction band's edge, in Å³", "methods_and_checks": ["Plane-wave PAW DFT, from supercells' stresses, with each method on its own lattice. Against measurements, and as a share of their mean size, HSE06 missed the volumes of 12 dopants in Si, Ge, GaAs and diamond by 20% on average, the pressure shifts of 16 levels in Si, Ge, GaAs and InP by 19%, and the traceless dipoles of 6 defects in Si and diamond by 26%, with every clear sign right. Most of those levels' shifts are largely the band's own. No other host was checked, and so no oxide or nitride."], "members": [{"member": "S on a site of O", "HSE06": 21.5, "DD-r²SCAN": 20.0, "r²SCAN": 19.2}, {"member": "a vacancy of O", "HSE06": 16.4, "DD-r²SCAN": 15.6, "r²SCAN": 14.9}], "agreement": {"margin": 0.7, "all methods": {"on_each_member's_sign": {"agree": 2, "disagree": 0}, "on_each_pair's_order": {"agree": 1, "disagree": 0}}, "DD-r²SCAN against HSE06": {"on_each_member's_sign": {"agree": 2, "disagree": 0}, "on_each_pair's_order": {"agree": 1, "disagree": 0}, "mean_difference": -1.15, "mean_absolute_difference_as_percent_of_the_mean_size": 6.1, "mean_absolute_difference_in_changes_between_members_as_percent_of_their_mean_size": 13.7}, "r²SCAN against HSE06": {"on_each_member's_sign": {"agree": 2, "disagree": 0}, "on_each_pair's_order": {"agree": 1, "disagree": 0}, "mean_difference": -1.9, "mean_absolute_difference_as_percent_of_the_mean_size": 10.0, "mean_absolute_difference_in_changes_between_members_as_percent_of_their_mean_size": 15.7}}}]}